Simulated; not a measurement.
{"series": "Adsorption of SiCl4 on hydroxylated HfO₂", "what_changes": "its form and face", "about": "These values are gathered from the members' own records, and the series may have further members that aren't given here. A pair of members is compared in the methods that have both. The methods disagree on it if two put it in opposite orders, each by more than any stated margin, and it's otherwise too close to tell if one is within that margin. Signs are counted likewise. A percentage is null where the mean size is within the margin. Agreement between methods doesn't show that they're right.", "quantities": [{"quantity": "adsorption energy, in eV", "methods_and_checks": ["Plane-wave PAW DFT, with one adsorbate in a periodic slab's cell. A learned potential proposed the poses, r²SCAN+rVV10 relaxed the best, and the other functionals took its lowest structure, which they relaxed again on metals and left as it was elsewhere, so another form may be lower in them. Each value is for the lowest structure found in which the adsorbate stays whole, counted from the clean slab and the free adsorbate, and is negative for binding. A member that reacted in every start, or in effect in its lowest structure, is missing. Reactions weren't searched for and no barrier was calculated, so a member with no remark on a lower product may be only metastable too. Members can also differ in their cell, as each one's coverage shows, and unlike surfaces in their slab's thickness and in how fully they're ended."], "members": [{"member": "hydroxylated monoclinic HfO₂(-111), with 2.3 terminal OH and 2.3 bridging OH per nm²", "note": "0.8 per nm²; Cl bonded to the surface's Hf at 2.58 Å, hydrogen-bonded; the search also met a lower product of a reaction, at -2.70 eV in r²SCAN+rVV10; its class is unchecked against measurements; its own record has a doubt", "r²SCAN+rVV10": -1.46, "rev-vdW-DF2": -1.08, "RPBE-D3": -0.7, "HSE06-D3": -1.72, "ωB97M-V": -1.51}, {"member": "hydroxylated monoclinic HfO₂(001), with 7.6 bridging OH per nm²", "note": "0.9 per nm²; Si bonded to the surface's O at 1.64 Å, hydrogen-bonded; its class is unchecked against measurements", "r²SCAN+rVV10": -1.7, "rev-vdW-DF2": -1.37, "RPBE-D3": -1.08, "HSE06-D3": -1.89, "ωB97M-V": -1.84}, {"member": "amorphous HfO₂ with 6.7 OH per nm²", "note": "0.8 per nm²; Cl bonded to the surface's Hf at 2.67 Å, hydrogen-bonded; the search also met a lower product of a reaction, at -2.05 eV in r²SCAN+rVV10; its class is unchecked against measurements", "r²SCAN+rVV10": -1.48, "rev-vdW-DF2": -1.16, "RPBE-D3": -0.89, "HSE06-D3": -1.66, "ωB97M-V": -1.53}], "agreement": {"margin": 0.05, "all methods": {"on_each_member's_sign": {"agree": 3, "disagree": 0}, "on_each_pair's_order": {"agree": 2, "disagree": 1}}, "rev-vdW-DF2 against r²SCAN+rVV10": {"on_each_member's_sign": {"agree": 3, "disagree": 0}, "on_each_pair's_order": {"agree": 2, "disagree": 0, "too_close_to_tell": 1}, "mean_difference": 0.343, "mean_absolute_difference_as_percent_of_the_mean_size": 22.2, "mean_absolute_difference_in_changes_between_members_as_percent_of_their_mean_size": 25.0}, "RPBE-D3 against r²SCAN+rVV10": {"on_each_member's_sign": {"agree": 3, "disagree": 0}, "on_each_pair's_order": {"agree": 2, "disagree": 0, "too_close_to_tell": 1}, "mean_difference": 0.657, "mean_absolute_difference_as_percent_of_the_mean_size": 42.5, "mean_absolute_difference_in_changes_between_members_as_percent_of_their_mean_size": 70.8}, "HSE06-D3 against r²SCAN+rVV10": {"on_each_member's_sign": {"agree": 3, "disagree": 0}, "on_each_pair's_order": {"agree": 2, "disagree": 0, "too_close_to_tell": 1}, "mean_difference": -0.21, "mean_absolute_difference_as_percent_of_the_mean_size": 13.6, "mean_absolute_difference_in_changes_between_members_as_percent_of_their_mean_size": 33.3}, "ωB97M-V against r²SCAN+rVV10": {"on_each_member's_sign": {"agree": 3, "disagree": 0}, "on_each_pair's_order": {"agree": 2, "disagree": 0, "too_close_to_tell": 1}, "mean_difference": -0.08, "mean_absolute_difference_as_percent_of_the_mean_size": 5.2, "mean_absolute_difference_in_changes_between_members_as_percent_of_their_mean_size": 37.5}}}]}